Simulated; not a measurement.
{"formula": "FrAuSe2", "space_group": "P4/mbm", "property": "effective masses", "method": {"name": "r²SCAN+rVV10 without spin–orbit coupling or phonons, as the bare bands' conductivity masses, averaged over each edge's carriers at 300 K", "program": "The DFT code and BoltzTraP2 26.3.1"}, "notes": ["A carrier's mass is the harmonic mean over directions.", "The distance to the next band is the least at one k-point, among the states within 0.1 eV of the edge.", "Spin–orbit coupling on its heavy atoms can change the masses markedly.", "Spin–orbit coupling splits a degenerate valence top, and can make the holes' density-of-states mass lighter.", "Coordinates of k are in the reciprocal axes of the conventional cell.", "The remaining notes are on the crystal's structure and ground state.", "Nearly all the compounds of Fr from which the hull is built are copies of like elements' compounds, so a missing competing phase is likelier than usual."], "caution": "Some of these results are doubtful; see the notes after them.", "structure": {"cell": {"a": 8.35, "c": 3.773}, "sites": [["Fr", "2a", 0, 0, 0], ["Au", "2d", 0, 0.5, 0], ["Se", "4h", 0.1381, 0.6381, 0.5]], "relaxed_in": "r²SCAN+rVV10", "starting_structure": "a guess, made by putting other elements into another crystal's structure, with its cell estimated from like compounds, by learned potentials and a fit to DFT's volumes"}, "values": {"electron_mass_mₑ": 0.58, "electron_masses_by_direction_mₑ": {"in the ab plane": 1.6, "along c": 0.26}, "electron_density_of_states_mass_mₑ": 2.0, "effective_density_of_conduction_states_at_300_K_per_cm3": 7.4e+19, "conduction_bottom_at": "near k = (0.5, 0.49, 0.24)", "distance_to_the_next_conduction_band_eV": 0.0, "hole_mass_mₑ": 0.95, "hole_masses_by_direction_mₑ": {"in the ab plane": 0.9, "along c": 1.1}, "hole_density_of_states_mass_mₑ": 1.6, "effective_density_of_valence_states_at_300_K_per_cm3": 5.1e+19, "valence_top_at": "M", "distance_to_the_next_valence_band_eV": 0.0}, "ground_state": {"method": "r²SCAN+rVV10", "program": "dft", "energy_above_hull_meV_per_atom": 0, "magnetic_order": "none"}, "notes_on_the_results": {"notes": ["Two bands meet at the conduction bottom, to within 5 meV.", "Two bands meet at the valence top, to within 5 meV.", "The gap of these bands, 0.94 eV, is well under HSE06's with spin–orbit coupling, 1.57, so a light band's mass is probably too light.", "The remaining notes are on the crystal's structure and ground state.", "At its size, the gap in r²SCAN+rVV10 is typically 20 to 40% too narrow, by our tests, and can be under half the real one."], "on_the_method": {"known_error": "These bands' gap is far from HSE06's, which our tests don't cover, and a light band's mass can then be off by a factor of two or more."}}, "run_times": {"this_property": ["r²SCAN+rVV10 single point with band energies, 2 runs (8 atoms, 80 k-points): 25 s (bands at 2 k-points) and 37 s (bands at 33 k-points) on 4 vCPUs (Intel Xeon).", "r²SCAN+rVV10 single point with band energies, 5 runs (8 atoms, 80 k-points): from 11 s (bands at 164 k-points) to 36 s (bands at 320 k-points) on 16 vCPUs, summing to 2.1 min.", "BoltzTraP2, band interpolation and Boltzmann transport (8 atoms, 4 bands, 602 irreducible k-points): 11 s on 4 vCPUs (AMD EPYC).", "Together these used 38 vCPU-minutes."]}}